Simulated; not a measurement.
{"series": "The structure and bands of amorphous Sn–Zn oxides", "what_changes": "Zn's share of the cations, with the O that keeps every cation fully oxidised, and the cells' size and rate of cooling where the members' names differ in them. Size alone can do as much as a cation, since In-rich cells of 60 metal atoms quenched 2 to 3% denser than those of 72. Films of In, Ga and Zn alone, but for In₂O₃ in its smaller cells, were quenched by another version of the learned potential", "about": "These values are gathered from the members' own records, and the series may have further members that aren't given here. A pair of members is compared in the methods that have both. The methods disagree on it if two put it in opposite orders, each by more than any stated margin, and it's otherwise too close to tell if one is within that margin. Signs are counted likewise. A percentage is null where the mean size is within the margin. Agreement between methods doesn't show that they're right.", "quantities": [{"quantity": "gap, in eV", "methods_and_checks": ["Plane-wave PAW calculations in the DFT code, on periodic amorphous cells of 52 to 72 metal atoms, which a learned potential quenched and r²SCAN relaxed. The other methods are single points there, and the nuclei are at rest. DD-PBE0 has 1/ε∞ of exact exchange, and HISS is a double range-separated hybrid. DD-RSH-CAM has Thomas and Fermi's range here, counting any filled outer d shells, which isn't fitted to ε(q) as the published method's is. Each value is from six cells, which the methods share, so they can agree on a difference that is only the cells' scatter. Cells that began to crystallise, or that formed an O–O or metal–metal bond, were dropped, and r²SCAN aged the rest by keeping the lower forms that passing defects set off. Real films are sputtered or grown, and not quenched. The gap is from the highest filled level to the lowest empty one. The former is a localised tail state, so it isn't a Tauc gap. Before any ageing, eight cells of InGaZnO₄ that were three times as large had mean gaps at Γ 11 ± 4% narrower in r²SCAN and 7 ± 2% in HSE06 than eight of 168 atoms (with standard errors). So the gap isn't converged in size, probably since a larger cell holds a deeper tail state. Measured amorphous oxides with Sn, Si or Mg were compared with the nearest of our films, or with a mean of two. Films with W, Al, Hf or any other added cation weren't checked, nor were any masses, edges or permittivities. Four densities, of In–Si and In–Sn oxides, were 7.2% off in r²SCAN (root mean square), and their changes by 60% of the measured ones, which misses our bars of 5 and 50%. In–Si's three were 5 to 9% too high and In–Sn's 4% too low, but they were measured in different ways. With no bar set, ours were 16 and 21% denser than an ALD Sn–Zn oxide and SnO₂ from solution. The peaks of nine In–O, Sn–O and Zn–O bond lengths were 0.8% off (root mean square), within our bar of 2%. Against six measured gaps of oxides with Sn or Mg, HSE06's were 17 to 45% too narrow (31% on average), which misses our bar of 15%, r²SCAN's 63% and TASK's 36%, while DD-RSH-CAM's were on average 18% too wide. HISS's and DD-PBE0's were 12 and 15% off, either way (root mean squares). No method gave the changes from film to film better than guessing none, though the papers' ways of reading a gap differ by about as much as their films do. A measured gap is an extrapolated onset, which leaves out the tail states that set these."], "members": [{"member": "SnO₂, in cells of 156 atoms, cooled at 30 K/ps", "note": "r²SCAN's standard error over 6 cells is 0.03. The two DD hybrids take 1/ε∞ = 0.259. Its cells' Bragg strength, a measure of order that is about 1 in a crystal, and lower in a glass's larger cells, is 0.17.", "r²SCAN": 1.02, "TASK": 1.8, "HSE06": 2.01, "HISS": 2.99, "DD-PBE0": 2.8, "DD-RSH-CAM": 3.57}, {"member": "Sn:Zn = 2:1, in cells of 152 atoms, cooled at 30 K/ps", "note": "r²SCAN's standard error over 6 cells is 0.03. The two DD hybrids take 1/ε∞ = 0.261. Its cells' Bragg strength, a measure of order that is about 1 in a crystal, and lower in a glass's larger cells, is 0.17.", "r²SCAN": 1.14, "TASK": 1.95, "HSE06": 2.21, "HISS": 3.17, "DD-PBE0": 3.02, "DD-RSH-CAM": 3.85}, {"member": "Sn:Zn = 1:1, in cells of 155 atoms, cooled at 30 K/ps", "note": "r²SCAN's standard error over 6 cells is 0.04. The two DD hybrids take 1/ε∞ = 0.263. Its cells' Bragg strength, a measure of order that is about 1 in a crystal, and lower in a glass's larger cells, is 0.19.", "r²SCAN": 1.21, "TASK": 2.05, "HSE06": 2.31, "HISS": 3.26, "DD-PBE0": 3.14, "DD-RSH-CAM": 3.99}, {"member": "Sn:Zn = 1:2, in cells of 154 atoms, cooled at 30 K/ps", "note": "r²SCAN's standard error over 6 cells is 0.05. The two DD hybrids take 1/ε∞ = 0.269. Its cells' Bragg strength, a measure of order that is about 1 in a crystal, and lower in a glass's larger cells, is 0.21.", "r²SCAN": 1.25, "TASK": 2.13, "HSE06": 2.37, "HISS": 3.3, "DD-PBE0": 3.26, "DD-RSH-CAM": 4.09}], "agreement": {"margin": 0.1, "all methods": {"on_each_member's_sign": {"agree": 4, "disagree": 0}, "on_each_pair's_order": {"agree": 4, "disagree": 0, "too_close_to_tell": 2}}, "TASK against r²SCAN": {"on_each_member's_sign": {"agree": 4, "disagree": 0}, "on_each_pair's_order": {"agree": 4, "disagree": 0, "too_close_to_tell": 2}, "mean_difference": 0.827, "mean_absolute_difference_as_percent_of_the_mean_size": 71.6, "mean_absolute_difference_in_changes_between_members_as_percent_of_their_mean_size": 43.4}, "HSE06 against r²SCAN": {"on_each_member's_sign": {"agree": 4, "disagree": 0}, "on_each_pair's_order": {"agree": 4, "disagree": 0, "too_close_to_tell": 2}, "mean_difference": 1.07, "mean_absolute_difference_as_percent_of_the_mean_size": 92.6, "mean_absolute_difference_in_changes_between_members_as_percent_of_their_mean_size": 55.3}, "HISS against r²SCAN": {"on_each_member's_sign": {"agree": 4, "disagree": 0}, "on_each_pair's_order": {"agree": 4, "disagree": 0, "too_close_to_tell": 2}, "mean_difference": 2.02, "mean_absolute_difference_as_percent_of_the_mean_size": 175.3, "mean_absolute_difference_in_changes_between_members_as_percent_of_their_mean_size": 34.2}, "DD-PBE0 against r²SCAN": {"on_each_member's_sign": {"agree": 4, "disagree": 0}, "on_each_pair's_order": {"agree": 4, "disagree": 0, "too_close_to_tell": 2}, "mean_difference": 1.9, "mean_absolute_difference_as_percent_of_the_mean_size": 164.5, "mean_absolute_difference_in_changes_between_members_as_percent_of_their_mean_size": 97.4}, "DD-RSH-CAM against r²SCAN": {"on_each_member's_sign": {"agree": 4, "disagree": 0}, "on_each_pair's_order": {"agree": 4, "disagree": 0, "too_close_to_tell": 2}, "mean_difference": 2.72, "mean_absolute_difference_as_percent_of_the_mean_size": 235.5, "mean_absolute_difference_in_changes_between_members_as_percent_of_their_mean_size": 123.7}}}, {"quantity": "valence edge against a reference at the O atoms, in eV", "methods_and_checks": ["Plane-wave PAW calculations in the DFT code, on periodic amorphous cells of 52 to 72 metal atoms, which a learned potential quenched and r²SCAN relaxed. The other methods are single points there, and the nuclei are at rest. DD-PBE0 has 1/ε∞ of exact exchange, and HISS is a double range-separated hybrid. DD-RSH-CAM has Thomas and Fermi's range here, counting any filled outer d shells, which isn't fitted to ε(q) as the published method's is. Each value is from six cells, which the methods share, so they can agree on a difference that is only the cells' scatter. Cells that began to crystallise, or that formed an O–O or metal–metal bond, were dropped, and r²SCAN aged the rest by keeping the lower forms that passing defects set off. Real films are sputtered or grown, and not quenched. An edge's zero is the electrostatic potential within 0.5 Å of the O nuclei, less the free atom's, as a mean. It depends on the PAW datasets, so only changes between films in one method mean anything. Those aren't band offsets, since the zero moves with O's neighbours, as a core level does. Before any ageing, eight cells of InGaZnO₄ that were three times as large had mean gaps at Γ 11 ± 4% narrower in r²SCAN and 7 ± 2% in HSE06 than eight of 168 atoms (with standard errors). So the gap isn't converged in size, probably since a larger cell holds a deeper tail state."], "members": [{"member": "SnO₂, in cells of 156 atoms, cooled at 30 K/ps", "note": "r²SCAN's standard error over 6 cells is 0.03. The two DD hybrids take 1/ε∞ = 0.259.", "r²SCAN": -10.05, "TASK": -10.55, "HSE06": -10.82, "HISS": -11.87, "DD-PBE0": -11.3, "DD-RSH-CAM": -12.06}, {"member": "Sn:Zn = 2:1, in cells of 152 atoms, cooled at 30 K/ps", "note": "r²SCAN's standard error over 6 cells is 0.03. The two DD hybrids take 1/ε∞ = 0.261.", "r²SCAN": -10.04, "TASK": -10.51, "HSE06": -10.86, "HISS": -11.88, "DD-PBE0": -11.35, "DD-RSH-CAM": -12.17}, {"member": "Sn:Zn = 1:1, in cells of 155 atoms, cooled at 30 K/ps", "note": "r²SCAN's standard error over 6 cells is 0.03. The two DD hybrids take 1/ε∞ = 0.263.", "r²SCAN": -10.06, "TASK": -10.54, "HSE06": -10.89, "HISS": -11.91, "DD-PBE0": -11.4, "DD-RSH-CAM": -12.24}, {"member": "Sn:Zn = 1:2, in cells of 154 atoms, cooled at 30 K/ps", "note": "r²SCAN's standard error over 6 cells is 0.03. The two DD hybrids take 1/ε∞ = 0.269.", "r²SCAN": -10.05, "TASK": -10.53, "HSE06": -10.89, "HISS": -11.91, "DD-PBE0": -11.44, "DD-RSH-CAM": -12.28}], "agreement": {"margin": 0.09, "all methods": {"on_each_member's_sign": {"agree": 4, "disagree": 0}, "on_each_pair's_order": {"agree": 0, "disagree": 0, "too_close_to_tell": 6}}, "TASK against r²SCAN": {"on_each_member's_sign": {"agree": 4, "disagree": 0}, "on_each_pair's_order": {"agree": 0, "disagree": 0, "too_close_to_tell": 6}, "mean_difference": -0.482, "mean_absolute_difference_as_percent_of_the_mean_size": 4.8, "mean_absolute_difference_in_changes_between_members_as_percent_of_their_mean_size": null}, "HSE06 against r²SCAN": {"on_each_member's_sign": {"agree": 4, "disagree": 0}, "on_each_pair's_order": {"agree": 0, "disagree": 0, "too_close_to_tell": 6}, "mean_difference": -0.815, "mean_absolute_difference_as_percent_of_the_mean_size": 8.1, "mean_absolute_difference_in_changes_between_members_as_percent_of_their_mean_size": null}, "HISS against r²SCAN": {"on_each_member's_sign": {"agree": 4, "disagree": 0}, "on_each_pair's_order": {"agree": 0, "disagree": 0, "too_close_to_tell": 6}, "mean_difference": -1.84, "mean_absolute_difference_as_percent_of_the_mean_size": 18.3, "mean_absolute_difference_in_changes_between_members_as_percent_of_their_mean_size": null}, "DD-PBE0 against r²SCAN": {"on_each_member's_sign": {"agree": 4, "disagree": 0}, "on_each_pair's_order": {"agree": 0, "disagree": 0, "too_close_to_tell": 6}, "mean_difference": -1.32, "mean_absolute_difference_as_percent_of_the_mean_size": 13.2, "mean_absolute_difference_in_changes_between_members_as_percent_of_their_mean_size": null}, "DD-RSH-CAM against r²SCAN": {"on_each_member's_sign": {"agree": 4, "disagree": 0}, "on_each_pair's_order": {"agree": 0, "disagree": 0, "too_close_to_tell": 6}, "mean_difference": -2.14, "mean_absolute_difference_as_percent_of_the_mean_size": 21.3, "mean_absolute_difference_in_changes_between_members_as_percent_of_their_mean_size": null}}}, {"quantity": "conduction edge against a reference at the O atoms, in eV", "methods_and_checks": ["Plane-wave PAW calculations in the DFT code, on periodic amorphous cells of 52 to 72 metal atoms, which a learned potential quenched and r²SCAN relaxed. The other methods are single points there, and the nuclei are at rest. DD-PBE0 has 1/ε∞ of exact exchange, and HISS is a double range-separated hybrid. DD-RSH-CAM has Thomas and Fermi's range here, counting any filled outer d shells, which isn't fitted to ε(q) as the published method's is. Each value is from six cells, which the methods share, so they can agree on a difference that is only the cells' scatter. Cells that began to crystallise, or that formed an O–O or metal–metal bond, were dropped, and r²SCAN aged the rest by keeping the lower forms that passing defects set off. Real films are sputtered or grown, and not quenched. An edge's zero is the electrostatic potential within 0.5 Å of the O nuclei, less the free atom's, as a mean. It depends on the PAW datasets, so only changes between films in one method mean anything. Those aren't band offsets, since the zero moves with O's neighbours, as a core level does."], "members": [{"member": "SnO₂, in cells of 156 atoms, cooled at 30 K/ps", "note": "r²SCAN's standard error over 6 cells is 0.01. The two DD hybrids take 1/ε∞ = 0.259.", "r²SCAN": -9.04, "TASK": -8.75, "HSE06": -8.8, "HISS": -8.88, "DD-PBE0": -8.49, "DD-RSH-CAM": -8.49}, {"member": "Sn:Zn = 2:1, in cells of 152 atoms, cooled at 30 K/ps", "note": "r²SCAN's standard error over 6 cells is 0.02. The two DD hybrids take 1/ε∞ = 0.261.", "r²SCAN": -8.9, "TASK": -8.57, "HSE06": -8.64, "HISS": -8.71, "DD-PBE0": -8.33, "DD-RSH-CAM": -8.32}, {"member": "Sn:Zn = 1:1, in cells of 155 atoms, cooled at 30 K/ps", "note": "r²SCAN's standard error over 6 cells is 0.01. The two DD hybrids take 1/ε∞ = 0.263.", "r²SCAN": -8.85, "TASK": -8.49, "HSE06": -8.58, "HISS": -8.66, "DD-PBE0": -8.26, "DD-RSH-CAM": -8.26}, {"member": "Sn:Zn = 1:2, in cells of 154 atoms, cooled at 30 K/ps", "note": "r²SCAN's standard error over 6 cells is 0.02. The two DD hybrids take 1/ε∞ = 0.269.", "r²SCAN": -8.8, "TASK": -8.4, "HSE06": -8.52, "HISS": -8.61, "DD-PBE0": -8.19, "DD-RSH-CAM": -8.19}], "agreement": {"margin": 0.03, "all methods": {"on_each_member's_sign": {"agree": 4, "disagree": 0}, "on_each_pair's_order": {"agree": 6, "disagree": 0}}, "TASK against r²SCAN": {"on_each_member's_sign": {"agree": 4, "disagree": 0}, "on_each_pair's_order": {"agree": 6, "disagree": 0}, "mean_difference": 0.345, "mean_absolute_difference_as_percent_of_the_mean_size": 3.9, "mean_absolute_difference_in_changes_between_members_as_percent_of_their_mean_size": 46.8}, "HSE06 against r²SCAN": {"on_each_member's_sign": {"agree": 4, "disagree": 0}, "on_each_pair's_order": {"agree": 6, "disagree": 0}, "mean_difference": 0.262, "mean_absolute_difference_as_percent_of_the_mean_size": 3.0, "mean_absolute_difference_in_changes_between_members_as_percent_of_their_mean_size": 16.9}, "HISS against r²SCAN": {"on_each_member's_sign": {"agree": 4, "disagree": 0}, "on_each_pair's_order": {"agree": 6, "disagree": 0}, "mean_difference": 0.182, "mean_absolute_difference_as_percent_of_the_mean_size": 2.1, "mean_absolute_difference_in_changes_between_members_as_percent_of_their_mean_size": 11.7}, "DD-PBE0 against r²SCAN": {"on_each_member's_sign": {"agree": 4, "disagree": 0}, "on_each_pair's_order": {"agree": 6, "disagree": 0}, "mean_difference": 0.58, "mean_absolute_difference_as_percent_of_the_mean_size": 6.5, "mean_absolute_difference_in_changes_between_members_as_percent_of_their_mean_size": 26.0}, "DD-RSH-CAM against r²SCAN": {"on_each_member's_sign": {"agree": 4, "disagree": 0}, "on_each_pair's_order": {"agree": 6, "disagree": 0}, "mean_difference": 0.583, "mean_absolute_difference_as_percent_of_the_mean_size": 6.5, "mean_absolute_difference_in_changes_between_members_as_percent_of_their_mean_size": 24.7}}}, {"quantity": "electron's effective mass, in m₀", "methods_and_checks": ["Plane-wave PAW calculations in the DFT code, on periodic amorphous cells of 52 to 72 metal atoms, which a learned potential quenched and r²SCAN relaxed. The other methods are single points there, and the nuclei are at rest. Each value is from six cells, which the methods share, so they can agree on a difference that is only the cells' scatter. Cells that began to crystallise, or that formed an O–O or metal–metal bond, were dropped, and r²SCAN aged the rest by keeping the lower forms that passing defects set off. Real films are sputtered or grown, and not quenched. The mass is the mean of three at the conduction band's minimum, with no carriers."], "members": [{"member": "SnO₂, in cells of 156 atoms, cooled at 30 K/ps", "note": "r²SCAN's standard error over 6 cells is 0.003.", "r²SCAN": 0.231, "TASK": 0.275, "HSE06": 0.244}, {"member": "Sn:Zn = 2:1, in cells of 152 atoms, cooled at 30 K/ps", "note": "r²SCAN's standard error over 6 cells is 0.003.", "r²SCAN": 0.224, "TASK": 0.273, "HSE06": 0.243}, {"member": "Sn:Zn = 1:1, in cells of 155 atoms, cooled at 30 K/ps", "note": "r²SCAN's standard error over 6 cells is 0.002.", "r²SCAN": 0.225, "TASK": 0.277, "HSE06": 0.248}, {"member": "Sn:Zn = 1:2, in cells of 154 atoms, cooled at 30 K/ps", "note": "r²SCAN's standard error over 6 cells is 0.003.", "r²SCAN": 0.227, "TASK": 0.283, "HSE06": 0.255}], "agreement": {"margin": 0.004, "all methods": {"on_each_member's_sign": {"agree": 4, "disagree": 0}, "on_each_pair's_order": {"agree": 0, "disagree": 0, "too_close_to_tell": 6}}, "TASK against r²SCAN": {"on_each_member's_sign": {"agree": 4, "disagree": 0}, "on_each_pair's_order": {"agree": 0, "disagree": 0, "too_close_to_tell": 6}, "mean_difference": 0.0503, "mean_absolute_difference_as_percent_of_the_mean_size": 22.2, "mean_absolute_difference_in_changes_between_members_as_percent_of_their_mean_size": null}, "HSE06 against r²SCAN": {"on_each_member's_sign": {"agree": 4, "disagree": 0}, "on_each_pair's_order": {"agree": 0, "disagree": 0, "too_close_to_tell": 6}, "mean_difference": 0.0207, "mean_absolute_difference_as_percent_of_the_mean_size": 9.2, "mean_absolute_difference_in_changes_between_members_as_percent_of_their_mean_size": null}}}, {"quantity": "optical permittivity ε∞", "methods_and_checks": ["Plane-wave PAW calculations in the DFT code, on periodic amorphous cells of 52 to 72 metal atoms, which a learned potential quenched and r²SCAN relaxed. The other methods are single points there, and the nuclei are at rest. Each value is from six cells, which the methods share, so they can agree on a difference that is only the cells' scatter. Cells that began to crystallise, or that formed an O–O or metal–metal bond, were dropped, and r²SCAN aged the rest by keeping the lower forms that passing defects set off. Real films are sputtered or grown, and not quenched. DD-PBE0's share of exact exchange is here 1.11 over r²SCAN's ε∞ of the cell. Its field is here at one k-point, in place of a 2×2×2 mesh, which lowered its ε∞ by 1% in a cell of InGaZnO₄."], "members": [{"member": "SnO₂, in cells of 156 atoms, cooled at 30 K/ps", "note": "r²SCAN's standard error over 6 cells is 0.03.", "r²SCAN": 4.26, "DD-PBE0": 3.86}, {"member": "Sn:Zn = 2:1, in cells of 152 atoms, cooled at 30 K/ps", "note": "r²SCAN's standard error over 6 cells is 0.04.", "r²SCAN": 4.26, "DD-PBE0": 3.83}, {"member": "Sn:Zn = 1:1, in cells of 155 atoms, cooled at 30 K/ps", "note": "r²SCAN's standard error over 6 cells is 0.03.", "r²SCAN": 4.25, "DD-PBE0": 3.8}, {"member": "Sn:Zn = 1:2, in cells of 154 atoms, cooled at 30 K/ps", "note": "r²SCAN's standard error over 6 cells is 0.03.", "r²SCAN": 4.22, "DD-PBE0": 3.72}], "agreement": {"margin": 0.05, "DD-PBE0 against r²SCAN": {"on_each_member's_sign": {"agree": 4, "disagree": 0}, "on_each_pair's_order": {"agree": 0, "disagree": 0, "too_close_to_tell": 6}, "mean_difference": -0.445, "mean_absolute_difference_as_percent_of_the_mean_size": 10.5, "mean_absolute_difference_in_changes_between_members_as_percent_of_their_mean_size": null}}}, {"quantity": "ions' part of the static permittivity", "methods_and_checks": ["Plane-wave PAW calculations in the DFT code, on periodic amorphous cells of 52 to 72 metal atoms, which a learned potential quenched and r²SCAN relaxed. The other methods are single points there, and the nuclei are at rest. Each value is from six cells, which the methods share, so they can agree on a difference that is only the cells' scatter. Cells that began to crystallise, or that formed an O–O or metal–metal bond, were dropped, and r²SCAN aged the rest by keeping the lower forms that passing defects set off. Real films are sputtered or grown, and not quenched. The ions' part is harmonic and at fixed strain, and one soft mode can raise it greatly, so a film's is its cells' median."], "members": [{"member": "SnO₂, in cells of 156 atoms, cooled at 30 K/ps", "note": "r²SCAN's standard error over 6 cells is 0.3.", "r²SCAN": 9.5}, {"member": "Sn:Zn = 2:1, in cells of 152 atoms, cooled at 30 K/ps", "note": "r²SCAN's standard error over 6 cells is 0.4.", "r²SCAN": 10.6}, {"member": "Sn:Zn = 1:1, in cells of 155 atoms, cooled at 30 K/ps", "note": "r²SCAN's standard error over 6 cells is 0.3.", "r²SCAN": 9.7}, {"member": "Sn:Zn = 1:2, in cells of 154 atoms, cooled at 30 K/ps", "note": "r²SCAN's standard error over 6 cells is 0.8.", "r²SCAN": 10.8}]}, {"quantity": "density, in g/cm³", "methods_and_checks": ["Plane-wave PAW calculations in the DFT code, on periodic amorphous cells of 52 to 72 metal atoms, which a learned potential quenched and r²SCAN relaxed. The other methods are single points there, and the nuclei are at rest. Each value is from six cells, which the methods share, so they can agree on a difference that is only the cells' scatter. Cells that began to crystallise, or that formed an O–O or metal–metal bond, were dropped, and r²SCAN aged the rest by keeping the lower forms that passing defects set off. Real films are sputtered or grown, and not quenched. Measured amorphous oxides with Sn, Si or Mg were compared with the nearest of our films, or with a mean of two. Films with W, Al, Hf or any other added cation weren't checked, nor were any masses, edges or permittivities. Four densities, of In–Si and In–Sn oxides, were 7.2% off in r²SCAN (root mean square), and their changes by 60% of the measured ones, which misses our bars of 5 and 50%. In–Si's three were 5 to 9% too high and In–Sn's 4% too low, but they were measured in different ways. With no bar set, ours were 16 and 21% denser than an ALD Sn–Zn oxide and SnO₂ from solution."], "members": [{"member": "SnO₂, in cells of 156 atoms, cooled at 30 K/ps", "note": "r²SCAN's standard error over 6 cells is 0.04. Its cells' Bragg strength, a measure of order that is about 1 in a crystal, and lower in a glass's larger cells, is 0.17.", "r²SCAN": 6.41}, {"member": "Sn:Zn = 2:1, in cells of 152 atoms, cooled at 30 K/ps", "note": "r²SCAN's standard error over 6 cells is 0.06. Its cells' Bragg strength, a measure of order that is about 1 in a crystal, and lower in a glass's larger cells, is 0.17.", "r²SCAN": 6.33}, {"member": "Sn:Zn = 1:1, in cells of 155 atoms, cooled at 30 K/ps", "note": "r²SCAN's standard error over 6 cells is 0.03. Its cells' Bragg strength, a measure of order that is about 1 in a crystal, and lower in a glass's larger cells, is 0.19.", "r²SCAN": 6.2}, {"member": "Sn:Zn = 1:2, in cells of 154 atoms, cooled at 30 K/ps", "note": "r²SCAN's standard error over 6 cells is 0.06. Its cells' Bragg strength, a measure of order that is about 1 in a crystal, and lower in a glass's larger cells, is 0.21.", "r²SCAN": 5.98}]}, {"quantity": "mean Sn–O bond, in Å", "methods_and_checks": ["Plane-wave PAW calculations in the DFT code, on periodic amorphous cells of 52 to 72 metal atoms, which a learned potential quenched and r²SCAN relaxed. The other methods are single points there, and the nuclei are at rest. Each value is from six cells, which the methods share, so they can agree on a difference that is only the cells' scatter. Cells that began to crystallise, or that formed an O–O or metal–metal bond, were dropped, and r²SCAN aged the rest by keeping the lower forms that passing defects set off. Real films are sputtered or grown, and not quenched. A metal atom is bonded to each O within 2.65 Å for In, 2.4 Å for Ga, 2.35 Å for Al, 2.7 Å for Sc, 2.95 Å for Y, 3.2 Å for La, 2.15 Å for Si, 2.35 Å for Ge, 2.6 Å for Sn, 2.55 Å for Ti, 2.8 Å for Zr, 2.75 Å for Hf, 2.55 Å for Sb, 2.65 Å for Nb, 2.6 Å for Ta, 2.55 Å for W, 2.65 Å for Mg and 2.5 Å for Zn."], "members": [{"member": "SnO₂, in cells of 156 atoms, cooled at 30 K/ps", "note": "r²SCAN's standard error over 6 cells is 0.001.", "r²SCAN": 2.082}, {"member": "Sn:Zn = 2:1, in cells of 152 atoms, cooled at 30 K/ps", "note": "r²SCAN's standard error over 6 cells is 0.001.", "r²SCAN": 2.084}, {"member": "Sn:Zn = 1:1, in cells of 155 atoms, cooled at 30 K/ps", "note": "r²SCAN's standard error over 6 cells is 0.003.", "r²SCAN": 2.081}, {"member": "Sn:Zn = 1:2, in cells of 154 atoms, cooled at 30 K/ps", "note": "r²SCAN's standard error over 6 cells is 0.004.", "r²SCAN": 2.078}]}, {"quantity": "mean number of bonds of Sn", "methods_and_checks": ["Plane-wave PAW calculations in the DFT code, on periodic amorphous cells of 52 to 72 metal atoms, which a learned potential quenched and r²SCAN relaxed. The other methods are single points there, and the nuclei are at rest. Each value is from six cells, which the methods share, so they can agree on a difference that is only the cells' scatter. Cells that began to crystallise, or that formed an O–O or metal–metal bond, were dropped, and r²SCAN aged the rest by keeping the lower forms that passing defects set off. Real films are sputtered or grown, and not quenched. A metal atom is bonded to each O within 2.65 Å for In, 2.4 Å for Ga, 2.35 Å for Al, 2.7 Å for Sc, 2.95 Å for Y, 3.2 Å for La, 2.15 Å for Si, 2.35 Å for Ge, 2.6 Å for Sn, 2.55 Å for Ti, 2.8 Å for Zr, 2.75 Å for Hf, 2.55 Å for Sb, 2.65 Å for Nb, 2.6 Å for Ta, 2.55 Å for W, 2.65 Å for Mg and 2.5 Å for Zn."], "members": [{"member": "SnO₂, in cells of 156 atoms, cooled at 30 K/ps", "note": "r²SCAN's standard error over 6 cells is 0.006.", "r²SCAN": 5.79}, {"member": "Sn:Zn = 2:1, in cells of 152 atoms, cooled at 30 K/ps", "note": "r²SCAN's standard error over 6 cells is 0.02.", "r²SCAN": 5.83}, {"member": "Sn:Zn = 1:1, in cells of 155 atoms, cooled at 30 K/ps", "note": "r²SCAN's standard error over 6 cells is 0.04.", "r²SCAN": 5.79}, {"member": "Sn:Zn = 1:2, in cells of 154 atoms, cooled at 30 K/ps", "note": "r²SCAN's standard error over 6 cells is 0.08.", "r²SCAN": 5.72}]}, {"quantity": "mean number of bonds of O", "methods_and_checks": ["Plane-wave PAW calculations in the DFT code, on periodic amorphous cells of 52 to 72 metal atoms, which a learned potential quenched and r²SCAN relaxed. The other methods are single points there, and the nuclei are at rest. Each value is from six cells, which the methods share, so they can agree on a difference that is only the cells' scatter. Cells that began to crystallise, or that formed an O–O or metal–metal bond, were dropped, and r²SCAN aged the rest by keeping the lower forms that passing defects set off. Real films are sputtered or grown, and not quenched. A metal atom is bonded to each O within 2.65 Å for In, 2.4 Å for Ga, 2.35 Å for Al, 2.7 Å for Sc, 2.95 Å for Y, 3.2 Å for La, 2.15 Å for Si, 2.35 Å for Ge, 2.6 Å for Sn, 2.55 Å for Ti, 2.8 Å for Zr, 2.75 Å for Hf, 2.55 Å for Sb, 2.65 Å for Nb, 2.6 Å for Ta, 2.55 Å for W, 2.65 Å for Mg and 2.5 Å for Zn."], "members": [{"member": "SnO₂, in cells of 156 atoms, cooled at 30 K/ps", "note": "r²SCAN's standard error over 6 cells is 0.003.", "r²SCAN": 2.9}, {"member": "Sn:Zn = 2:1, in cells of 152 atoms, cooled at 30 K/ps", "note": "r²SCAN's standard error over 6 cells is 0.01.", "r²SCAN": 3.21}, {"member": "Sn:Zn = 1:1, in cells of 155 atoms, cooled at 30 K/ps", "note": "r²SCAN's standard error over 6 cells is 0.02.", "r²SCAN": 3.38}, {"member": "Sn:Zn = 1:2, in cells of 154 atoms, cooled at 30 K/ps", "note": "r²SCAN's standard error over 6 cells is 0.05.", "r²SCAN": 3.55}]}, {"quantity": "mean Zn–O bond, in Å", "methods_and_checks": ["Plane-wave PAW calculations in the DFT code, on periodic amorphous cells of 52 to 72 metal atoms, which a learned potential quenched and r²SCAN relaxed. The other methods are single points there, and the nuclei are at rest. Each value is from six cells, which the methods share, so they can agree on a difference that is only the cells' scatter. Cells that began to crystallise, or that formed an O–O or metal–metal bond, were dropped, and r²SCAN aged the rest by keeping the lower forms that passing defects set off. Real films are sputtered or grown, and not quenched. A metal atom is bonded to each O within 2.65 Å for In, 2.4 Å for Ga, 2.35 Å for Al, 2.7 Å for Sc, 2.95 Å for Y, 3.2 Å for La, 2.15 Å for Si, 2.35 Å for Ge, 2.6 Å for Sn, 2.55 Å for Ti, 2.8 Å for Zr, 2.75 Å for Hf, 2.55 Å for Sb, 2.65 Å for Nb, 2.6 Å for Ta, 2.55 Å for W, 2.65 Å for Mg and 2.5 Å for Zn."], "members": [{"member": "Sn:Zn = 2:1, in cells of 152 atoms, cooled at 30 K/ps", "note": "r²SCAN's standard error over 6 cells is 0.005.", "r²SCAN": 2.039}, {"member": "Sn:Zn = 1:1, in cells of 155 atoms, cooled at 30 K/ps", "note": "r²SCAN's standard error over 6 cells is 0.006.", "r²SCAN": 2.031}, {"member": "Sn:Zn = 1:2, in cells of 154 atoms, cooled at 30 K/ps", "note": "r²SCAN's standard error over 6 cells is 0.007.", "r²SCAN": 2.019}]}, {"quantity": "mean number of bonds of Zn", "methods_and_checks": ["Plane-wave PAW calculations in the DFT code, on periodic amorphous cells of 52 to 72 metal atoms, which a learned potential quenched and r²SCAN relaxed. The other methods are single points there, and the nuclei are at rest. Each value is from six cells, which the methods share, so they can agree on a difference that is only the cells' scatter. Cells that began to crystallise, or that formed an O–O or metal–metal bond, were dropped, and r²SCAN aged the rest by keeping the lower forms that passing defects set off. Real films are sputtered or grown, and not quenched. A metal atom is bonded to each O within 2.65 Å for In, 2.4 Å for Ga, 2.35 Å for Al, 2.7 Å for Sc, 2.95 Å for Y, 3.2 Å for La, 2.15 Å for Si, 2.35 Å for Ge, 2.6 Å for Sn, 2.55 Å for Ti, 2.8 Å for Zr, 2.75 Å for Hf, 2.55 Å for Sb, 2.65 Å for Nb, 2.6 Å for Ta, 2.55 Å for W, 2.65 Å for Mg and 2.5 Å for Zn."], "members": [{"member": "Sn:Zn = 2:1, in cells of 152 atoms, cooled at 30 K/ps", "note": "r²SCAN's standard error over 6 cells is 0.05.", "r²SCAN": 4.41}, {"member": "Sn:Zn = 1:1, in cells of 155 atoms, cooled at 30 K/ps", "note": "r²SCAN's standard error over 6 cells is 0.05.", "r²SCAN": 4.35}, {"member": "Sn:Zn = 1:2, in cells of 154 atoms, cooled at 30 K/ps", "note": "r²SCAN's standard error over 6 cells is 0.05.", "r²SCAN": 4.24}]}]}